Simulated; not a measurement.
{"formula": "GeSbTe", "space_group": "Pnna", "property": "effective masses", "method": {"name": "r²SCAN+rVV10 without spin–orbit coupling or phonons, as the bare bands' conductivity masses, averaged over each edge's carriers at 300 K", "program": "The DFT code and BoltzTraP2 26.3.1", "known_error": "In our tests against HSE06 with spin–orbit coupling, r²SCAN's mean masses were 8% off for the electrons of 12 semiconductors and 13% off for the holes of nine, which were mostly too light."}, "notes": ["The layers lie in the ab plane.", "A carrier's mass is the harmonic mean over directions.", "The distance to the next band is the least at one k-point, among the states within 0.1 eV of the edge.", "Spin–orbit coupling on its heavy atoms can change the masses markedly.", "Coordinates of k are in the reciprocal axes of the conventional cell.", "The remaining notes are on the crystal's structure and ground state.", "Without spin–orbit coupling, a narrow gap in r²SCAN+rVV10 of a compound of Sb, Te, Hg or Tl can be too wide as well as too narrow."], "values": {"electron_mass_mₑ": 0.4, "electron_masses_by_direction_mₑ": {"along c": 0.27, "along a": 0.39, "along b": 0.83}, "electron_mass_within_layers_mₑ": 0.53, "electron_density_of_states_mass_mₑ": 0.61, "effective_density_of_conduction_states_at_300_K_per_cm3": 1.2e+19, "conduction_bottom_at": "Γ", "distance_to_the_next_conduction_band_eV": 0.07, "hole_mass_mₑ": 0.77, "hole_masses_by_direction_mₑ": {"along c": 0.54, "along a": 0.74, "along b": 1.4}, "hole_mass_within_layers_mₑ": 0.97, "hole_density_of_states_mass_mₑ": 3.0, "effective_density_of_valence_states_at_300_K_per_cm3": 1.3e+20, "valence_top_at": "near k = (0.28, 0.32, 0.5)", "distance_to_the_next_valence_band_eV": 0.0}, "structure": {"cell": {"a": 5.562, "b": 11.08, "c": 12.623}, "sites": [["Ge", "4c", 0.25, 0, 0.2396], ["Ge", "4d", 0.708, 0.25, 0.25], ["Sb", "8e", 0.0694, 0.5924, 0.8757], ["Te", "8e", 0.0684, 0.653, 0.3924]], "relaxed_in": "r²SCAN+rVV10", "starting_structure": "a guess, made by putting other elements into a known structure and scaling its cell"}, "ground_state": {"method": "r²SCAN+rVV10", "program": "dft", "energy_above_hull_meV_per_atom": 63, "magnetic_order": "none"}, "run_times": {"this_property": ["r²SCAN+rVV10 single point with band energies, 7 runs (24 atoms, 36 k-points): from 10 s (bands at 1 k-point) to 2.6 min (bands at 320 k-points) on 16 vCPUs (AMD EPYC), summing to 9.7 min.", "BoltzTraP2, band interpolation and Boltzmann transport (24 atoms, 6 bands, 625 irreducible k-points): 11 s on 4 vCPUs (AMD EPYC).", "Together these used 2.6 vCPU-hours."]}}